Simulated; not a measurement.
{"material": "Pm-3m MgAu(110) on P-4m2 InGaP₂(112) [zincblende (110)]", "family": "metals on semiconductors and insulators", "design": {"substrate": "InGaP2", "film": "MgAu", "fit": 1}, "method": "One abrupt interface between two stoichiometric slabs in vacuum, at 0 K, with the film strained to the substrate. Indices are on the axes of each space group's standard setting. Each crystal was relaxed beforehand in r²SCAN+rVV10 in VASP. The learned potential PET-MAD ranked its faces and endings, and with D3 chose the arrangement, and but for magnetic metals and some other magnets set the film's thinning and inner displacements and each slab's far face, which DFT holds as they are. r²SCAN+rVV10 in our DFT code (PAW, 480 eV, dipole correction) relaxed up to 6 Å on each side of the interface, and the same atoms of each slab alone, for up to three pairs of endings. The values are those of the pair with the highest work of separation less the cost of its two cuts, which is the potential's less what the bare slabs gain in DFT. Band edges are those of the unstrained bulk crystals in HSE06, plus any spin–orbit shift from r²SCAN in VASP, lined up by the atoms' potentials in each slab's middle, and followed to the interface along any field there.", "check_against_measurements": {"summary": "The barriers were compared with published measurements on 249 pairs, whatever face was measured and with a pair's two barriers related by its measured gap, and were 0.45 eV off for electrons and 0.53 for holes (root mean square), with the largest misses on wide gaps. Their differences between two substrates under one metal beat predicting none, though for electrons only narrowly without the gaps of over 5 eV, but those between two metals on one substrate didn't: they were 0.44 eV off against 0.38, though 70% of those measured at 0.2 eV or more had the right sign. The works were compared with those of 62 pairs, mostly from liquid drops on ceramics or glass and then raised by 28% (the median by which the solid metals' calculated surface energies exceed their liquids' measured surface tensions), and were 0.76 J/m² too high on average, most of all on nitrides, SiC and diamond, and their differences were worse than predicting none (1.04 against 0.54 J/m²). The dipole is unchecked. Where two metals' barriers were calculated to differ by 0.65 eV or more, the measured difference was typically a third of that, so a ranking of metals is the calculation's, and may not hold in real contacts. The 25 electron barriers that were calculated at 0.6 eV or less, with 1.5 eV or more for holes, were 0.5 eV too low on average. About a fifth of the library was added after this comparison: most of its magnets, ordered alloys and semimetals, every crystal of over 24 atoms, and those with Pr, Nd or a noble gas. Eleven electron barriers with those metals, seven of them Cr's, were then 0.77 eV off, or 0.43 without Cr on BN, which was 2.2 eV too low. Three more were stopped unfinished.", "properties": {"electron barrier": {"bar": "missed, with an error in a change of substrate of 0.63 eV, against a bar of 0.40 and 1.31 for predicting no change", "least_change_taken_as_resolved": "0.65 eV"}, "hole barrier": {"bar": "missed, with an error in a change of substrate of 0.80 eV, against a bar of 0.40 and 1.71 for predicting no change", "least_change_taken_as_resolved": "0.8 eV"}}, "failed": {"a barrier's change between two metals on one substrate": "an error of 0.44 eV, against a bar of 0.40 and 0.38 for predicting no change", "work of separation": "an error in a change of 1.04 J/m², against a bar of 0.45 and 0.54 for predicting no change"}}, "known_limit": "Against measurements of liquid metals on crystals with a gap, this method's works of separation did worse than predicting no change. They are those of ideal, clean faces, and can be many times the measured ones, above all on diamond, SiC and nitrides.", "warnings": ["InGaP₂ is a small ordered cell, which stands for a crystal whose mixed atoms are usually disordered. Its gap and band edges may differ from a random one's by a few tenths of an eV.", "Nothing tests how far the two crystals would react in time, or whether this interface could be grown. Other faces, endings or oxygen contents can give very different values."], "substrate": {"formula": "InGaP2", "space_group": "P-4m2", "lattice_lengths_A": [3.985, 3.985, 5.709], "face": "(112)", "cells_in_the_ending": 1, "outer_planes_before_relaxing": "InGaP₂, InGaP₂ at 2.1 Å", "on_the_relaxed_bare_face": "each element's outermost atom lies at a depth of 0.0 Å for P, 0.7 Å for In and 0.8 Å for Ga", "hse06_gap_eV": 1.78, "r2scan_rvv10_gap_without_spin_orbit_coupling_eV": 1.39, "spin_orbit_coupling_included": true, "bare_ionisation_energy_eV": 5.57, "bare_electron_affinity_eV": 3.79}, "film": {"formula": "MgAu", "space_group": "Pm-3m", "lattice_lengths_A": [3.253, 3.253, 3.253], "face": "(110)", "cells_in_the_ending": 1, "outer_planes_before_relaxing": "MgAu, MgAu at 2.3 Å", "on_the_relaxed_bare_face": "each element's outermost atom lies at a depth of 0.0 Å for Mg and 0.2 Å for Au", "note": "The lattice lengths are the unstrained crystal's, and the bare levels the strained film's.", "bare_work_function_eV": 4.15}, "fit": "3 cells of MgAu(110) on 1 of InGaP₂(112), with [1-11] along [1-10], in 45.2 Å² and 74 atoms; the film is strained by +0.7% and +0.0% in the plane and −0.1% along its normal", "values": {"electron_barrier_eV": 0.82, "hole_barrier_eV": 0.96, "work_of_separation_J_per_m2": 1.32, "shortest_distance_across_A": 2.5, "interface_dipole_eV": -0.46}, "standard_errors": {}, "definitions": {"electron_barrier_eV": "The substrate's conduction edge less the Fermi level.", "hole_barrier_eV": "The Fermi level less the substrate's valence edge.", "work_of_separation_J_per_m2": "The energy to part the interface into two relaxed slabs, with the film still strained.", "shortest_distance_across_A": "The shortest distance between an atom of the substrate and one of the film.", "interface_dipole_eV": "How far joining raises the film's levels against the substrate's, from where a common vacuum level puts them."}, "search": ["the learned potential PET-MAD, with D3's dispersion, relaxed 32 placings, and has a work of separation of 1.50 J/m² for this one", "InGaP₂ ends, before relaxing and in one cell of its face, in InGaP₂, InGaP₂ at 2.1 Å", "MgAu ends, before relaxing and in one cell of its face, in MgAu, MgAu at 2.3 Å", "InGaP₂'s indices are on its ordered cell's axes, and its (112) is the (110) face of its parent zincblende"], "other_endings": [], "bonding": "shortest distance across 2.50 Å (Au–P, the film's atom first); contacts within 1.17 times their covalent radii and 0.7 Å of both atoms' shortest: Au–P 2.2 per nm² at 2.50 Å, Au–Ga 2.2 per nm² at 2.61 Å, Mg–P 6.6 per nm² at 2.68–2.79 Å, Au–In 2.2 per nm² at 2.73 Å, Mg–In 4.4 per nm² at 2.89–3.23 Å", "structure": {"cell_A": [[5.635, 0.0, 0.0], [0.0, 8.022, 0.0], [0.0, 0.0, 46.08]], "symbols": "P In Ga P P In Ga P P In Ga P P In Ga P P In Ga P P In Ga P P In Ga P P In Ga P P In Ga P P In Ga P P In Ga P Mg Au Mg Au Mg Au Mg Au Mg Au Mg Au Mg Au Mg Au Mg Au Mg Au Mg Au Mg Au Mg Au Mg Au Mg Au", "substrate_atoms": 44, "positions_from_the_learned_potential_A": [[4.18, 1.66, 7.12], [5.26, 3.82, 7.78], [5.23, 7.75, 7.85], [3.95, 5.89, 7.28], [1.4, 7.71, 9.34], [2.82, 1.78, 9.3], [2.81, 5.79, 9.37], [1.41, 3.87, 9.52], [4.22, 5.73, 11.32], [5.62, 7.84, 11.45], [5.62, 3.8, 11.44], [4.18, 1.89, 11.47], [1.41, 3.74, 13.34], [2.82, 5.83, 13.42], [2.82, 1.82, 13.42], [1.41, 7.92, 13.51], [4.23, 1.76, 15.34], [-0.0, 3.85, 15.43], [-0.0, 7.86, 15.43], [4.23, 5.95, 15.51], [1.41, 7.8, 17.35], [2.82, 1.87, 17.43], [2.82, 5.89, 17.43], [1.41, 3.97, 17.52], [4.23, 5.83, 19.35], [-0.0, 7.92, 19.44], [-0.0, 3.91, 19.44], [4.23, 1.99, 19.52], [1.41, 3.85, 21.36], [2.82, 5.94, 21.44], [2.82, 1.93, 21.44], [1.41, 0.01, 21.53], [4.21, 1.87, 23.38], [0.03, 3.93, 23.46], [5.6, 7.97, 23.4], [4.25, 6.02, 23.52], [1.42, 7.88, 25.28], [2.84, 1.95, 25.51], [2.81, 5.99, 25.39], [1.42, 4.06, 25.58], [3.99, 5.93, 27.42], [0.22, 7.84, 27.44], [5.52, 4.09, 27.39], [4.32, 2.01, 27.6], [4.33, 7.47, 38.96], [1.51, 7.46, 38.8], [0.57, 6.13, 36.61], [5.27, 0.78, 36.61], [4.33, 7.46, 34.32], [1.51, 7.46, 34.32], [0.56, 6.14, 32.12], [5.23, 0.8, 32.02], [4.16, 7.48, 29.74], [1.38, 7.51, 29.89], [0.57, 2.12, 38.96], [3.39, 2.12, 38.8], [2.45, 0.78, 36.61], [1.51, 3.45, 36.61], [0.57, 2.12, 34.32], [3.39, 2.12, 34.32], [2.44, 0.76, 32.08], [1.65, 3.45, 31.93], [0.5, 2.14, 29.7], [3.24, 2.14, 29.82], [2.45, 4.79, 38.96], [5.27, 4.79, 38.8], [4.33, 3.45, 36.61], [3.39, 6.13, 36.61], [2.45, 4.79, 34.32], [5.27, 4.79, 34.32], [4.4, 3.45, 32.04], [3.33, 6.03, 31.83], [2.49, 4.85, 29.38], [5.45, 4.82, 29.9]], "relaxed_positions_A": [[4.18, 1.66, 7.12], [5.26, 3.82, 7.78], [5.23, 7.75, 7.85], [3.95, 5.89, 7.28], [1.4, 7.71, 9.34], [2.82, 1.78, 9.3], [2.81, 5.79, 9.37], [1.41, 3.87, 9.52], [4.22, 5.73, 11.32], [5.62, 7.84, 11.45], [5.62, 3.8, 11.44], [4.18, 1.89, 11.47], [1.41, 3.74, 13.34], [2.82, 5.83, 13.42], [2.82, 1.82, 13.42], [1.41, 7.92, 13.51], [4.23, 1.76, 15.34], [0.0, 3.85, 15.43], [0.0, 7.86, 15.43], [4.23, 5.95, 15.51], [1.41, 7.8, 17.35], [2.82, 1.87, 17.43], [2.82, 5.89, 17.43], [1.41, 3.97, 17.52], [4.23, 5.83, 19.35], [0.0, 7.92, 19.44], [0.0, 3.91, 19.44], [4.23, 1.99, 19.52], [1.41, 3.85, 21.36], [2.82, 5.94, 21.44], [2.82, 1.93, 21.44], [1.41, 0.01, 21.53], [4.2, 1.87, 23.39], [0.03, 3.93, 23.47], [5.6, 7.98, 23.41], [4.25, 6.03, 23.52], [1.42, 7.9, 25.28], [2.85, 1.96, 25.54], [2.81, 6.0, 25.4], [1.43, 4.07, 25.58], [4.0, 5.95, 27.42], [0.24, 7.83, 27.46], [5.55, 4.12, 27.44], [4.36, 2.03, 27.61], [4.34, 7.45, 39.03], [1.53, 7.45, 38.87], [0.59, 6.11, 36.68], [5.28, 0.76, 36.68], [4.35, 7.45, 34.39], [1.53, 7.45, 34.39], [0.55, 6.14, 32.19], [5.21, 0.79, 32.01], [4.11, 7.49, 29.71], [1.34, 7.47, 29.93], [0.59, 2.1, 39.03], [3.4, 2.1, 38.87], [2.47, 0.77, 36.68], [1.53, 3.44, 36.68], [0.59, 2.1, 34.39], [3.41, 2.1, 34.39], [2.43, 0.75, 32.12], [1.64, 3.45, 31.96], [0.56, 2.12, 29.7], [3.32, 2.18, 29.87], [2.46, 4.78, 39.03], [5.28, 4.78, 38.87], [4.34, 3.44, 36.68], [3.4, 6.11, 36.68], [2.47, 4.78, 34.39], [5.28, 4.78, 34.39], [4.4, 3.46, 32.11], [3.33, 6.06, 31.85], [2.53, 4.85, 29.37], [5.5, 4.79, 29.96]], "largest_force_eV_per_A": 0.013}, "run_times": ["structure search with the learned potential PET-MAD and D3 (74 atoms): 127 s on 16 vCPUs (AMD EPYC).", "r²SCAN+rVV10 potentials and edges of a bulk crystal in our DFT code (4 atoms): 5 s on 16 vCPUs (AMD EPYC).", "HSE06 band edges of a bulk crystal in our DFT code (4 atoms): 8 s on 16 vCPUs (AMD EPYC).", "r²SCAN+rVV10 relaxation of a slab in our DFT code, 3 runs (30 to 74 atoms): 41 to 117 s each on 16 vCPUs (AMD EPYC, Intel Xeon).", "r²SCAN+rVV10 single point of a slab in our DFT code, 3 runs (30 to 74 atoms): 39 to 338 s each on 16 vCPUs (Intel Xeon)."]}